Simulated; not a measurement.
{"material": "P4₂/mnm IrO₂(110) on R-3m Bi₂Te₂Se(0001)", "family": "metals on semiconductors and insulators", "design": {"substrate": "Bi2Te2Se", "film": "IrO2", "fit": 1}, "method": "One abrupt interface between two stoichiometric slabs in vacuum, at 0 K, with the film strained to the substrate. Indices are on the axes of each space group's standard setting. Each crystal was relaxed beforehand in r²SCAN+rVV10 in VASP. The learned potential PET-MAD ranked its faces and endings, and with D3 chose the arrangement, and but for magnetic metals and some other magnets set the film's thinning and inner displacements and each slab's far face, which DFT holds as they are. r²SCAN+rVV10 in our DFT code (PAW, 480 eV, dipole correction) relaxed up to 6 Å on each side of the interface, and the same atoms of each slab alone, for up to three pairs of endings. The values are those of the pair with the highest work of separation less the cost of its two cuts, which is the potential's less what the bare slabs gain in DFT. Band edges are those of the unstrained bulk crystals in HSE06, plus any spin–orbit shift, lined up by the atoms' potentials in each slab's middle, and followed to the interface along any field there. The spin–orbit shifts of Bi₂Te₂Se are HSE06's own, on that build. They're how far the whole zone's edges move, against the mean potential, when the coupling is turned on.", "check_against_measurements": {"summary": "The barriers were compared with published measurements on 249 pairs, whatever face was measured and with a pair's two barriers related by its measured gap, and were 0.45 eV off for electrons and 0.53 for holes (root mean square), with the largest misses on wide gaps. Their differences between two substrates under one metal beat predicting none, though for electrons only narrowly without the gaps of over 5 eV, but those between two metals on one substrate didn't: they were 0.44 eV off against 0.38, though 70% of those measured at 0.2 eV or more had the right sign. The works were compared with those of 62 pairs, mostly from liquid drops on ceramics or glass and then raised by 28% (the median by which the solid metals' calculated surface energies exceed their liquids' measured surface tensions), and were 0.76 J/m² too high on average, most of all on nitrides, SiC and diamond, and their differences were worse than predicting none (1.04 against 0.54 J/m²). The dipole is unchecked. Where two metals' barriers were calculated to differ by 0.65 eV or more, the measured difference was typically a third of that, so a ranking of metals is the calculation's, and may not hold in real contacts. The 25 electron barriers that were calculated at 0.6 eV or less, with 1.5 eV or more for holes, were 0.5 eV too low on average. About a fifth of the library was added after this comparison: most of its magnets, ordered alloys and semimetals, every crystal of over 24 atoms, and those with Pr, Nd or a noble gas. Eleven electron barriers with those metals, seven of them Cr's, were then 0.77 eV off, or 0.43 without Cr on BN, which was 2.2 eV too low. Three more were stopped unfinished.", "properties": {"electron barrier": {"bar": "missed, with an error in a change of substrate of 0.63 eV, against a bar of 0.40 and 1.31 for predicting no change", "least_change_taken_as_resolved": "0.65 eV"}, "hole barrier": {"bar": "missed, with an error in a change of substrate of 0.80 eV, against a bar of 0.40 and 1.71 for predicting no change", "least_change_taken_as_resolved": "0.8 eV"}}, "failed": {"a barrier's change between two metals on one substrate": "an error of 0.44 eV, against a bar of 0.40 and 0.38 for predicting no change", "work of separation": "an error in a change of 1.04 J/m², against a bar of 0.45 and 0.54 for predicting no change"}}, "known_limit": "Against measurements of liquid metals on crystals with a gap, this method's works of separation did worse than predicting no change. They are those of ideal, clean faces, and can be many times the measured ones, above all on diamond, SiC and nitrides. Our DFT code often warns that a k-mesh, which is shifted off Γ, lacks the crystal's symmetry. For 107 bulk crystals with that warning, the HSE06 gaps were within 0.1 eV of VASP's. Its effect on the slabs is untested.", "warnings": ["Nothing tests how far the two crystals would react in time, or whether this interface could be grown. Other faces, endings or oxygen contents can give very different values."], "caution": "Some of these results are doubtful; see the notes after them.", "substrate": {"formula": "Bi2Te2Se", "space_group": "R-3m", "lattice_lengths_A": [4.306, 4.306, 30.945], "face": "(0001)", "cells_in_the_ending": 1, "outer_planes_before_relaxing": "Te, Bi at 1.8 Å", "on_the_relaxed_bare_face": "each element's outermost atom lies at a depth of 0.0 Å for Te, 1.8 Å for Bi and 3.6 Å for Se", "hse06_gap_eV": 0.24, "r2scan_rvv10_gap_without_spin_orbit_coupling_eV": 0.54, "spin_orbit_coupling_included": true, "bare_ionisation_energy_eV": 5.41, "bare_electron_affinity_eV": 5.17}, "film": {"formula": "IrO2", "space_group": "P4_2/mnm", "lattice_lengths_A": [4.47, 4.47, 3.159], "face": "(110)", "cells_in_the_ending": 1, "outer_planes_before_relaxing": "O, Ir₂O₂ at 1.2 Å, O at 2.4 Å", "on_the_relaxed_bare_face": "each element's outermost atom lies at a depth of 0.0 Å for O and 1.2 Å for Ir", "note": "The lattice lengths are the unstrained crystal's, and the bare levels the strained film's.", "bare_work_function_eV": 6.01}, "fit": "5 cells of IrO₂(110) on 6 of Bi₂Te₂Se(0001), with [1-1-2] along [1-210], in 96.4 Å² and 210 atoms; the film is strained by +0.1% and −3.6% in the plane and +0.9% along its normal", "values": {"electron_barrier_eV": null, "hole_barrier_eV": null, "work_of_separation_J_per_m2": 0.72, "shortest_distance_across_A": 2.19, "interface_dipole_eV": null}, "standard_errors": {"electron_barrier_eV": null, "hole_barrier_eV": null, "interface_dipole_eV": null}, "definitions": {"electron_barrier_eV": "The substrate's conduction edge less the Fermi level.", "hole_barrier_eV": "The Fermi level less the substrate's valence edge.", "work_of_separation_J_per_m2": "The energy to part the interface into two relaxed slabs, with the film still strained.", "shortest_distance_across_A": "The shortest distance between an atom of the substrate and one of the film.", "interface_dipole_eV": "How far joining raises the film's levels against the substrate's, from where a common vacuum level puts them.", "standard_errors": "Rough allowances for tied endings, a field in a slab, charge in r²SCAN's bands or a semimetal's gap on the k-mesh. They aren't statistical, and leave out the method's own error."}, "search": ["the learned potential PET-MAD, with D3's dispersion, relaxed 32 placings, and has a work of separation of 0.61 J/m² for this one", "Bi₂Te₂Se ends, before relaxing and in one cell of its face, in Te, Bi at 1.8 Å", "IrO₂ ends, before relaxing and in one cell of its face, in O, Ir₂O₂ at 1.2 Å, O at 2.4 Å"], "other_endings": [], "bonding": "shortest distance across 2.19 Å (O–Bi, the film's atom first); contacts within 1.17 times their covalent radii and 0.7 Å of both atoms' shortest: O–Bi 1.0 per nm² at 2.19 Å, Ir–Te 4.2 per nm² at 2.70–2.99 Å", "structure": {"cell_A": [[-8.613, 0.0, 0.0], [2.153, -11.188, 0.0], [0.0, 0.0, 56.0]], "symbols": "Te Bi Se Bi Te Te Bi Se Bi Te Te Bi Se Bi Te Te Bi Se Bi Te Te Bi Se Bi Te Te Bi Se Bi Te Te Bi Se Bi Te Te Bi Se Bi Te Te Bi Se Bi Te Te Bi Se Bi Te Te Bi Se Bi Te Te Bi Se Bi Te Te Bi Se Bi Te Te Bi Se Bi Te Te Bi Se Bi Te Te Bi Se Bi Te Te Bi Se Bi Te Te Bi Se Bi Te O Ir Ir O O O O Ir Ir O O O O Ir Ir O O O O Ir Ir O O O O Ir Ir O O O O Ir Ir O O O O Ir Ir O O O O Ir Ir O O O O Ir Ir O O O O Ir Ir O O O O Ir Ir O O O O Ir Ir O O O O Ir Ir O O O O Ir Ir O O O O Ir Ir O O O O Ir Ir O O O O Ir Ir O O O O Ir Ir O O O O Ir Ir O O O O Ir Ir O O O", "substrate_atoms": 90, "positions_from_the_learned_potential_A": [[-4.3, -7.45, 7.2], [-2.15, -6.21, 8.96], [-4.3, -4.97, 10.81], [0.0, -7.46, 12.64], [-2.15, -6.22, 14.4], [-4.31, -4.97, 17.51], [0.0, -7.46, 19.26], [-2.15, -6.22, 21.11], [-4.31, -4.97, 22.96], [-2.15, -3.73, 24.72], [-2.15, -6.22, 27.82], [-4.31, -4.97, 29.58], [-4.46, -7.63, 31.48], [-2.17, -6.18, 33.13], [-4.0, -4.72, 35.17], [-6.45, -3.72, 7.2], [-4.3, -2.48, 8.96], [-6.45, -1.24, 10.81], [-2.15, -3.73, 12.64], [-4.31, -2.49, 14.4], [-6.46, -1.24, 17.51], [-2.15, -3.73, 19.26], [-4.31, -2.49, 21.11], [-6.46, -1.24, 22.96], [-4.31, -0.0, 24.72], [-4.31, -2.49, 27.82], [-6.46, -1.24, 29.58], [-6.44, -3.84, 31.39], [-4.29, -2.49, 33.21], [-6.23, -1.39, 35.25], [0.01, -7.45, 7.2], [-6.45, -6.21, 8.96], [0.0, -4.97, 10.81], [-4.31, -7.46, 12.64], [-6.46, -6.22, 14.4], [0.0, -4.97, 17.51], [-4.31, -7.46, 19.26], [-6.46, -6.22, 21.11], [0.0, -4.97, 22.96], [-6.46, -3.73, 24.72], [-6.46, -6.22, 27.82], [0.0, -4.97, 29.58], [0.17, -7.24, 31.5], [-6.52, -6.22, 33.63], [-0.27, -5.11, 35.08], [-2.14, -3.72, 7.2], [0.01, -2.48, 8.96], [-2.15, -1.24, 10.81], [-6.46, -3.73, 12.64], [-0.0, -2.49, 14.4], [-2.15, -1.24, 17.51], [-6.46, -3.73, 19.26], [-0.0, -2.49, 21.11], [-2.15, -1.24, 22.96], [-0.0, -0.0, 24.72], [0.0, -2.49, 27.82], [-2.15, -1.24, 29.58], [-2.04, -3.64, 31.41], [0.05, -2.51, 33.29], [-2.16, -1.13, 34.66], [-2.14, -11.18, 7.2], [0.01, -9.94, 8.96], [-2.15, -8.7, 10.81], [2.15, -11.19, 12.64], [-0.0, -9.94, 14.4], [-2.15, -8.7, 17.51], [2.15, -11.19, 19.26], [0.0, -9.94, 21.11], [-2.15, -8.7, 22.96], [-0.0, -7.46, 24.72], [0.0, -9.94, 27.82], [-2.15, -8.7, 29.58], [-2.39, -11.09, 31.47], [-0.02, -9.87, 33.09], [-2.1, -8.64, 34.77], [-6.45, -11.18, 7.2], [-4.3, -9.94, 8.96], [-6.45, -8.7, 10.81], [-2.15, -11.19, 12.64], [-4.31, -9.94, 14.4], [-6.46, -8.7, 17.51], [-2.15, -11.19, 19.26], [-4.31, -9.94, 21.11], [-6.46, -8.7, 22.96], [-4.31, -7.46, 24.72], [-4.31, -9.94, 27.82], [-6.46, -8.7, 29.58], [-8.55, -0.14, 31.37], [-4.3, -9.95, 33.31], [-6.88, -8.76, 35.27], [-5.53, -1.86, 48.8], [-7.67, -4.08, 47.54], [-4.44, -2.97, 47.63], [-5.74, -4.37, 47.64], [-7.44, -6.03, 47.69], [-5.52, -1.85, 46.36], [-7.75, -4.17, 45.62], [-5.56, -1.89, 44.41], [-6.64, -5.25, 44.4], [0.67, -6.65, 44.38], [-5.34, -3.85, 44.44], [-7.71, -4.13, 43.17], [-5.56, -1.9, 42.44], [-7.71, -4.14, 41.22], [-4.47, -3.01, 41.18], [-5.78, -4.41, 41.21], [1.12, -6.1, 41.2], [-5.53, -1.9, 39.95], [-7.7, -4.14, 39.28], [-5.58, -1.87, 37.94], [-6.61, -5.24, 38.01], [0.7, -6.65, 37.96], [-5.34, -3.82, 37.92], [-7.66, -4.07, 36.81], [-5.53, -10.81, 48.8], [-1.21, -1.85, 47.54], [-6.59, -0.73, 47.63], [-7.9, -2.13, 47.64], [-0.98, -3.8, 47.69], [-5.52, -10.8, 46.36], [-1.29, -1.93, 45.62], [-5.56, -10.84, 44.41], [-0.18, -3.01, 44.4], [-1.48, -4.41, 44.38], [-7.49, -1.62, 44.44], [-1.25, -1.89, 43.17], [-5.56, -10.85, 42.44], [-1.25, -1.89, 41.22], [-6.63, -0.78, 41.2], [-7.93, -2.18, 41.21], [-1.02, -3.85, 41.2], [-5.58, -10.86, 40.02], [-1.27, -1.9, 39.28], [-5.55, -10.83, 38.08], [-0.17, -3.01, 38.05], [-1.48, -4.4, 37.93], [-7.5, -1.59, 38.08], [-1.2, -1.85, 36.85], [-3.38, -4.1, 48.8], [-5.51, -6.32, 47.54], [-2.28, -5.2, 47.63], [-3.59, -6.61, 47.64], [-5.28, -8.27, 47.69], [-3.36, -4.09, 46.36], [-5.6, -6.41, 45.62], [-3.4, -4.13, 44.41], [-4.48, -7.49, 44.4], [-5.79, -8.89, 44.38], [-3.18, -6.09, 44.44], [-5.56, -6.37, 43.17], [-3.41, -4.13, 42.44], [-5.56, -6.37, 41.21], [-2.33, -5.24, 41.18], [-3.63, -6.64, 41.21], [-5.34, -8.32, 41.2], [-3.37, -4.09, 39.92], [-5.53, -6.34, 39.27], [-3.42, -4.13, 37.88], [-4.46, -7.48, 38.03], [-5.76, -8.88, 38.11], [-3.15, -6.09, 37.91], [-5.56, -6.4, 36.81], [-1.22, -6.34, 48.8], [-3.36, -8.56, 47.54], [-0.13, -7.44, 47.63], [-1.44, -8.85, 47.64], [-3.13, -10.51, 47.69], [-1.21, -6.33, 46.36], [-3.45, -8.64, 45.62], [-1.25, -6.37, 44.41], [-2.33, -9.73, 44.4], [-3.63, -11.13, 44.38], [-1.03, -8.33, 44.44], [-3.4, -8.61, 43.17], [-1.25, -6.37, 42.44], [-3.41, -8.6, 41.22], [-0.18, -7.49, 41.19], [-1.48, -8.89, 41.22], [-3.18, -10.56, 41.2], [-1.29, -6.4, 39.95], [-3.37, -8.57, 39.28], [-1.22, -6.35, 37.97], [-2.31, -9.71, 38.04], [-3.63, -11.11, 38.08], [-1.0, -8.31, 37.86], [-3.48, -8.68, 36.83], [0.93, -8.58, 48.8], [-1.21, -10.8, 47.54], [-6.59, -9.68, 47.63], [0.71, -11.08, 47.64], [-3.13, -1.56, 47.69], [0.94, -8.57, 46.36], [-1.29, -10.88, 45.62], [0.9, -8.6, 44.41], [-2.33, -0.78, 44.4], [-3.63, -2.18, 44.38], [1.12, -10.57, 44.44], [-1.25, -10.84, 43.17], [0.9, -8.61, 42.44], [-1.25, -10.84, 41.22], [-6.65, -9.72, 41.2], [0.67, -11.12, 41.22], [-3.17, -1.61, 41.21], [0.85, -8.63, 39.94], [-1.24, -10.83, 39.28], [0.94, -8.6, 37.93], [-2.34, -0.77, 38.04], [-3.64, -2.17, 37.86], [1.14, -10.56, 37.99], [-1.25, -10.83, 36.83]], "relaxed_positions_A": [[-4.3, -7.45, 7.2], [-2.15, -6.21, 8.96], [-4.3, -4.97, 10.81], [0.0, -7.46, 12.64], [-2.15, -6.22, 14.4], [-4.31, -4.97, 17.51], [0.0, -7.46, 19.26], [-2.15, -6.22, 21.11], [-4.31, -4.97, 22.96], [-2.15, -3.73, 24.72], [-2.15, -6.22, 27.82], [-4.31, -4.97, 29.58], [-4.45, -7.64, 31.53], [-2.02, -6.35, 33.04], [-3.66, -4.52, 35.27], [-6.45, -3.72, 7.2], [-4.3, -2.48, 8.96], [-6.45, -1.24, 10.81], [-2.15, -3.73, 12.64], [-4.31, -2.49, 14.4], [-6.46, -1.24, 17.51], [-2.15, -3.73, 19.26], [-4.31, -2.49, 21.11], [-6.46, -1.24, 22.96], [-4.31, 0.0, 24.72], [-4.31, -2.49, 27.82], [-6.46, -1.24, 29.58], [-6.45, -3.78, 31.35], [-4.31, -2.48, 33.22], [-6.24, -1.37, 35.25], [0.01, -7.45, 7.2], [-6.45, -6.21, 8.96], [0.0, -4.97, 10.81], [-4.31, -7.46, 12.64], [-6.46, -6.22, 14.4], [0.0, -4.97, 17.51], [-4.31, -7.46, 19.26], [-6.46, -6.22, 21.11], [0.0, -4.97, 22.96], [-6.46, -3.73, 24.72], [-6.46, -6.22, 27.82], [0.0, -4.97, 29.58], [0.03, -7.29, 31.36], [-6.12, -6.33, 34.65], [-0.32, -5.34, 35.26], [-2.14, -3.72, 7.2], [0.01, -2.48, 8.96], [-2.15, -1.24, 10.81], [-6.46, -3.73, 12.64], [0.0, -2.49, 14.4], [-2.15, -1.24, 17.51], [-6.46, -3.73, 19.26], [0.0, -2.49, 21.11], [-2.15, -1.24, 22.96], [0.0, 0.0, 24.72], [0.0, -2.49, 27.82], [-2.15, -1.24, 29.58], [-2.05, -3.66, 31.41], [0.04, -2.59, 33.32], [-2.16, -1.1, 34.66], [-2.14, -11.18, 7.2], [0.01, -9.94, 8.96], [-2.15, -8.7, 10.81], [2.15, -11.19, 12.64], [0.0, -9.94, 14.4], [-2.15, -8.7, 17.51], [2.15, -11.19, 19.26], [0.0, -9.94, 21.11], [-2.15, -8.7, 22.96], [0.0, -7.46, 24.72], [0.0, -9.94, 27.82], [-2.15, -8.7, 29.58], [-2.33, -11.11, 31.5], [0.06, -9.87, 33.04], [-2.01, -8.72, 34.76], [-6.45, -11.18, 7.2], [-4.3, -9.94, 8.96], [-6.45, -8.7, 10.81], [-2.15, -11.19, 12.64], [-4.31, -9.94, 14.4], [-6.46, -8.7, 17.51], [-2.15, -11.19, 19.26], [-4.31, -9.94, 21.11], [-6.46, -8.7, 22.96], [-4.31, -7.46, 24.72], [-4.31, -9.94, 27.82], [-6.46, -8.7, 29.58], [-8.52, -0.26, 31.45], [-4.2, -9.95, 33.24], [-6.84, -9.12, 35.45], [-5.54, -1.82, 48.83], [-7.67, -4.04, 47.57], [-4.44, -2.92, 47.66], [-5.75, -4.33, 47.67], [-7.44, -5.99, 47.72], [-5.53, -1.81, 46.39], [-7.76, -4.12, 45.65], [-5.57, -1.85, 44.44], [-6.65, -5.2, 44.43], [0.66, -6.6, 44.41], [-5.34, -3.81, 44.47], [-7.72, -4.08, 43.2], [-5.57, -1.85, 42.47], [-7.71, -4.09, 41.24], [-4.48, -2.97, 41.21], [-5.79, -4.37, 41.24], [1.12, -6.04, 41.22], [-5.54, -1.85, 39.97], [-7.7, -4.09, 39.31], [-5.58, -1.82, 37.96], [-6.63, -5.17, 38.07], [0.71, -6.59, 38.02], [-5.35, -3.78, 37.97], [-7.67, -4.02, 36.85], [-5.54, -10.77, 48.83], [-1.22, -1.8, 47.57], [-6.6, -0.68, 47.66], [-7.91, -2.09, 47.67], [-0.98, -3.75, 47.72], [-5.53, -10.76, 46.39], [-1.3, -1.89, 45.65], [-5.57, -10.8, 44.44], [-0.19, -2.97, 44.43], [-1.49, -4.37, 44.41], [-7.5, -1.57, 44.47], [-1.26, -1.85, 43.2], [-5.57, -10.8, 42.47], [-1.26, -1.85, 41.24], [-6.63, -0.74, 41.23], [-7.94, -2.14, 41.24], [-1.03, -3.81, 41.23], [-5.58, -10.82, 40.03], [-1.28, -1.85, 39.31], [-5.56, -10.78, 38.11], [-0.18, -2.95, 38.09], [-1.48, -4.33, 38.01], [-7.51, -1.54, 38.09], [-1.2, -1.83, 36.89], [-3.38, -4.05, 48.83], [-5.52, -6.27, 47.57], [-2.29, -5.16, 47.66], [-3.6, -6.56, 47.67], [-5.29, -8.23, 47.72], [-3.37, -4.04, 46.39], [-5.61, -6.36, 45.65], [-3.41, -4.08, 44.44], [-4.49, -7.44, 44.43], [-5.79, -8.84, 44.41], [-3.19, -6.04, 44.47], [-5.57, -6.32, 43.2], [-3.42, -4.09, 42.47], [-5.56, -6.32, 41.23], [-2.34, -5.2, 41.21], [-3.64, -6.6, 41.24], [-5.34, -8.27, 41.23], [-3.4, -4.07, 39.96], [-5.52, -6.29, 39.28], [-3.42, -4.08, 37.92], [-4.46, -7.44, 38.05], [-5.76, -8.83, 38.19], [-3.15, -6.05, 37.92], [-5.61, -6.33, 36.78], [-1.23, -6.29, 48.83], [-3.37, -8.51, 47.57], [-0.14, -7.4, 47.66], [-1.45, -8.8, 47.67], [-3.14, -10.46, 47.72], [-1.22, -6.28, 46.39], [-3.45, -8.6, 45.65], [-1.26, -6.32, 44.44], [-2.34, -9.68, 44.43], [-3.64, -11.08, 44.41], [-1.04, -8.28, 44.47], [-3.41, -8.56, 43.2], [-1.26, -6.32, 42.47], [-3.42, -8.55, 41.24], [-0.19, -7.44, 41.22], [-1.49, -8.84, 41.25], [-3.19, -10.51, 41.23], [-1.3, -6.36, 39.96], [-3.37, -8.51, 39.29], [-1.21, -6.29, 37.95], [-2.32, -9.66, 38.05], [-3.64, -11.04, 38.07], [-1.01, -8.27, 37.9], [-3.5, -8.63, 36.84], [0.92, -8.53, 48.83], [-1.22, -10.75, 47.57], [-6.6, -9.63, 47.66], [0.71, -11.04, 47.67], [-3.14, -1.51, 47.72], [0.93, -8.52, 46.39], [-1.3, -10.84, 45.65], [0.89, -8.56, 44.44], [-2.34, -0.73, 44.43], [-3.64, -2.13, 44.41], [1.12, -10.52, 44.47], [-1.26, -10.8, 43.2], [0.89, -8.56, 42.47], [-1.26, -10.8, 41.24], [-6.65, -9.67, 41.23], [0.66, -11.08, 41.25], [-3.19, -1.56, 41.23], [0.86, -8.56, 39.99], [-1.26, -10.78, 39.29], [0.93, -8.57, 37.99], [-2.35, -0.73, 38.07], [-3.65, -2.11, 37.93], [1.12, -10.53, 38.11], [-1.26, -10.79, 36.85]], "largest_force_eV_per_A": 0.041}, "notes_on_the_results": {"warnings": ["Spin–orbit coupling may close or invert Bi₂Te₂Se's gap, so its edges may be out by a few tenths of an eV.", "The joined cell has rearranged, moving an atom of Bi in Bi₂Te₂Se by 1.4 Å, and another search could end elsewhere.", "The comparison with measurements had no search of the whole zone, and took every spin–orbit shift from r²SCAN, so it doesn't test how the edges of Bi₂Te₂Se are found here."], "why_null": "Values of electron_barrier_eV, hole_barrier_eV and interface_dipole_eV that aren't known to be sound are left out."}, "run_times": ["structure search with the learned potential PET-MAD and D3 (210 atoms): 602 s on 16 vCPUs (AMD EPYC).", "r²SCAN+rVV10 potentials and edges of a bulk crystal in our DFT code (5 atoms): 8 s on 16 vCPUs (AMD EPYC).", "HSE06 band edges of a bulk crystal in our DFT code (5 atoms): 10 s on 16 vCPUs (AMD EPYC).", "r²SCAN+rVV10 relaxation of a slab in our DFT code, 3 runs (90 to 210 atoms): 66 to 978 s each on 16 vCPUs (AMD EPYC).", "r²SCAN+rVV10 single point of a slab in our DFT code (210 atoms): 754 s on 60 vCPUs (AMD EPYC).", "r²SCAN+rVV10 single point of a slab in our DFT code, 2 runs (90 to 120 atoms): 103 to 178 s each on 16 vCPUs (AMD EPYC).", "HSE06 band edges of Bi₂Te₂Se, at listed points and over the zone, in our DFT code (5 atoms): 17 s on 16 vCPUs (Intel Xeon).", "HSE06 band edges of Bi₂Te₂Se over the zone, without and with spin–orbit coupling, each started from r²SCAN, in our DFT code (5 atoms): 172 s on 16 vCPUs (Intel Xeon)."]}